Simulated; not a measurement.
{"material": "R-3m CdCN₂(11-20) on Pnma LaScO₃(100)", "family": "junctions of semiconductors and insulators", "design": {"substrate": "LaScO3", "film": "CdCN2", "fit": 1}, "method": "One abrupt interface between two stoichiometric slabs in vacuum, at 0 K, with the film strained to the substrate. Indices are on the axes of each space group's standard setting. Each crystal was relaxed beforehand in r²SCAN+rVV10 in VASP. The learned potential PET-MAD ranked its faces and endings, and with D3 chose the arrangement, and but for magnetic metals and some other magnets set the film's thinning and inner displacements and each slab's far face, which DFT holds as they are. r²SCAN+rVV10 in our DFT code (PAW, 480 eV, dipole correction) relaxed up to 6 Å on each side of the interface, and the same atoms of each slab alone, for up to three pairs of endings. The values are those of the pair with the highest work of separation less the cost of its two cuts, which is the potential's less what the bare slabs gain in DFT. Band edges are those of the unstrained bulk crystals in HSE06, plus any spin–orbit shift from r²SCAN in VASP, lined up by the atoms' potentials in each slab's middle, and followed to the interface along any field there.", "check_against_measurements": {"summary": "The valence offsets were compared with published measurements on 103 pairs, whatever face was measured, and the conduction offsets on 40, many of them derived from measured gaps. They were 0.91 and 0.93 eV off (root mean square). Half of the valence offsets were within 0.38 eV, but 19 missed by over 1 eV, and the worst by 3.9 eV. Sorted afterwards, those with a face that is said to be made neutral by a partly filled plane, or with a warning of a field, did no better than predicting no change, and those with a gap of over 6 eV were about 1.2 eV off. The work and the dipole are unchecked. About a fifth of the library was added after this comparison: most of its magnets, ordered alloys and semimetals, every crystal of over 24 atoms, and those with Pr, Nd or a noble gas.", "properties": {"valence offset": {"bar": "missed, with a mean error in a change of 0.92 eV, against a bar of 0.35 and 1.76 for predicting no change", "least_change_taken_as_resolved": "0.95 eV"}, "conduction offset": {"bar": "missed, with a mean error in a change of 0.70 eV, against a bar of 0.35 and 1.42 for predicting no change", "least_change_taken_as_resolved": "0.95 eV"}}}, "known_limit": "Our DFT code often warns that a k-mesh, which is shifted off Γ, lacks the crystal's symmetry. For 107 bulk crystals with that warning, the HSE06 gaps were within 0.1 eV of VASP's. Its effect on the slabs is untested.", "warnings": ["Nothing tests how far the two crystals would react in time, or whether this interface could be grown. Other faces, endings or oxygen contents can give very different values."], "substrate": {"formula": "LaScO3", "space_group": "Pnma", "lattice_lengths_A": [5.786, 8.083, 5.672], "face": "(100)", "cells_in_the_ending": 1, "outer_planes_before_relaxing": "O₂, LaSc₂O at 1.1 Å, LaO at 1.4 Å, O₂ at 2.4 Å", "on_the_relaxed_bare_face": "each element's outermost atom lies at a depth of 0.0 Å for O, 0.7 Å for La and 0.9 Å for Sc", "hse06_gap_eV": 5.84, "r2scan_rvv10_gap_without_spin_orbit_coupling_eV": 4.51, "spin_orbit_coupling_included": true, "bare_ionisation_energy_eV": 6.96, "bare_electron_affinity_eV": 1.13}, "film": {"formula": "CdCN2", "space_group": "R-3m", "lattice_lengths_A": [3.533, 3.533, 14.586], "face": "(11-20)", "cells_in_the_ending": 1, "outer_planes_before_relaxing": "CdCN₂, CdCN₂ at 1.8 Å", "on_the_relaxed_bare_face": "each element's outermost atom lies at a depth of 0.0 Å for C, 0.0 Å for N and 0.1 Å for Cd", "note": "The lattice lengths are the unstrained crystal's, and the bare levels the strained film's.", "hse06_gap_eV": 3.6, "r2scan_rvv10_gap_without_spin_orbit_coupling_eV": 2.73, "spin_orbit_coupling_included": true, "bare_ionisation_energy_eV": 5.52, "bare_electron_affinity_eV": 1.92}, "fit": "3 cells of CdCN₂(11-20) on 2 of LaScO₃(100), with [1-102] along [01-1], in 91.7 Å² and 272 atoms; the film is strained by +4.0% and −1.2% in the plane and −1.3% along its normal", "values": {"valence_offset_eV": 0.92, "conduction_offset_eV": -1.32, "work_of_separation_J_per_m2": 1.22, "shortest_distance_across_A": 2.07, "interface_dipole_eV": -0.53, "alignment": "straddling (type I), with the lower conduction edge in CdCN₂ and the higher valence edge in CdCN₂"}, "standard_errors": {}, "definitions": {"valence_offset_eV": "The film's valence edge less the substrate's.", "conduction_offset_eV": "The film's conduction edge less the substrate's.", "work_of_separation_J_per_m2": "The energy to part the interface into two relaxed slabs, with the film still strained.", "shortest_distance_across_A": "The shortest distance between an atom of the substrate and one of the film.", "interface_dipole_eV": "How far joining raises the film's levels against the substrate's, from where a common vacuum level puts them."}, "search": ["the learned potential PET-MAD, with D3's dispersion, relaxed 32 placings, and has a work of separation of 1.32 J/m² for this one", "LaScO₃ ends, before relaxing and in one cell of its face, in O₂, LaSc₂O at 1.1 Å, LaO at 1.4 Å, O₂ at 2.4 Å", "CdCN₂ ends, before relaxing and in one cell of its face, in CdCN₂, CdCN₂ at 1.8 Å"], "other_endings": [], "bonding": "shortest distance across 2.07 Å (Cd–O, the film's atom first); contacts within 1.17 times their covalent radii and 0.7 Å of both atoms' shortest: Cd–O 4.4 per nm² at 2.07–2.33 Å, N–Sc 4.4 per nm² at 2.44–2.71 Å, N–La 5.5 per nm² at 2.77–3.24 Å, C–La 1.1 per nm² at 2.90 Å", "structure": {"cell_A": [[5.672, 8.083, 0.0], [-5.672, 8.083, 0.0], [0.0, 0.0, 51.2]], "symbols": "O O La O Sc Sc O La O O O O La O Sc Sc O La O O O O La O Sc Sc O La O O O O La O Sc Sc O La O O O O La O Sc Sc O La O O O O La O Sc Sc O La O O O O La O Sc Sc O La O O O O La O Sc Sc O La O O O O La O Sc Sc O La O O O O La O Sc Sc O La O O O O La O Sc Sc O La O O O O La O Sc Sc O La O O O O La O Sc Sc O La O O O O La O Sc Sc O La O O Cd C N N Cd C N N Cd C N N Cd C N N Cd C N N Cd C N N Cd C N N Cd C N N Cd C N N Cd C N N Cd C N N Cd C N N Cd C N N Cd C N N Cd C N N Cd C N N Cd C N N Cd C N N Cd C N N Cd C N N Cd C N N Cd C N N Cd C N N Cd C N N Cd C N N Cd C N N Cd C N N Cd C N N Cd C N N Cd C N N Cd C N N Cd C N N Cd C N N", "substrate_atoms": 140, "positions_from_the_learned_potential_A": [[-1.95, 12.01, 6.57], [-1.95, 8.2, 6.58], [2.95, 6.07, 7.29], [0.51, 2.02, 7.21], [5.5, 8.18, 7.51], [-0.17, 3.95, 7.51], [-0.4, 14.15, 7.59], [-2.87, 10.11, 7.6], [1.64, 4.44, 8.61], [1.64, 7.68, 8.61], [-1.12, 11.72, 9.22], [-1.11, 8.48, 9.23], [0.1, 6.06, 10.05], [-3.4, 10.1, 10.13], [-2.86, 8.09, 10.31], [2.81, 4.03, 10.32], [3.38, 6.06, 10.45], [-0.05, 10.1, 10.63], [1.16, 4.47, 11.51], [1.16, 7.66, 11.51], [-1.68, 11.7, 12.04], [-1.68, 8.51, 12.04], [2.77, 6.06, 12.97], [0.56, 2.02, 13.04], [0.0, 0.0, 13.22], [0.0, 4.04, 13.22], [-0.56, 14.14, 13.41], [-2.77, 10.1, 13.48], [1.68, 4.47, 14.41], [1.68, 7.66, 14.41], [-1.16, 11.7, 14.94], [-1.16, 8.51, 14.94], [0.06, 6.06, 15.86], [-3.4, 10.1, 15.93], [-2.84, 8.08, 16.12], [2.84, 4.04, 16.12], [3.4, 6.06, 16.31], [-0.06, 10.1, 16.37], [1.16, 4.47, 17.3], [1.16, 7.66, 17.3], [-1.68, 11.7, 17.83], [-1.68, 8.51, 17.83], [2.77, 6.06, 18.76], [0.56, 2.02, 18.82], [0.0, 0.0, 19.01], [0.0, 4.04, 19.01], [-0.56, 14.14, 19.2], [-2.77, 10.1, 19.26], [1.68, 4.47, 20.19], [1.68, 7.66, 20.19], [-1.17, 11.71, 20.7], [-1.16, 8.51, 20.7], [0.06, 6.06, 21.66], [-3.37, 10.1, 21.65], [-2.85, 8.09, 21.88], [-2.84, 12.11, 21.92], [3.36, 6.06, 22.11], [-0.08, 10.12, 22.15], [1.1, 4.39, 22.98], [1.12, 7.72, 22.99], [-1.7, 11.65, 23.63], [-1.69, 8.49, 23.63], [2.85, 6.09, 24.55], [0.59, 2.01, 24.53], [-5.59, 8.06, 24.78], [0.1, 4.07, 24.73], [-0.53, 14.15, 24.65], [-2.76, 10.03, 25.1], [1.9, 4.26, 25.68], [1.89, 7.95, 25.68], [-1.95, 3.93, 6.57], [3.72, 8.2, 6.58], [-2.72, 6.07, 7.29], [0.51, 10.11, 7.21], [-0.17, 8.18, 7.51], [-0.17, 12.03, 7.51], [-0.4, 6.06, 7.59], [2.81, 10.11, 7.6], [1.64, 12.53, 8.61], [-4.04, 7.68, 8.61], [-1.12, 3.64, 9.22], [4.56, 8.48, 9.23], [0.1, 14.15, 10.05], [2.28, 10.1, 10.13], [2.81, 8.09, 10.31], [2.81, 12.12, 10.32], [-2.3, 6.06, 10.45], [-0.05, 2.02, 10.63], [1.16, 12.55, 11.51], [-4.52, 7.66, 11.51], [-1.68, 3.61, 12.04], [3.99, 8.51, 12.04], [-2.9, 6.06, 12.97], [0.56, 10.1, 13.04], [0.0, 8.08, 13.22], [0.0, 12.12, 13.22], [-0.56, 6.06, 13.41], [2.9, 10.1, 13.48], [1.68, 12.55, 14.41], [-3.99, 7.66, 14.41], [-1.16, 3.61, 14.94], [4.52, 8.51, 14.94], [0.06, 14.14, 15.86], [2.27, 10.1, 15.93], [2.84, 8.08, 16.12], [-2.84, 4.04, 16.12], [-2.27, 6.06, 16.31], [-0.06, 2.02, 16.37], [1.16, 12.55, 17.3], [-4.52, 7.66, 17.3], [-1.68, 3.61, 17.83], [3.99, 8.51, 17.83], [-2.9, 6.06, 18.76], [0.56, 10.1, 18.82], [0.0, 8.08, 19.01], [0.0, 12.12, 19.01], [-0.56, 6.06, 19.2], [2.9, 10.1, 19.26], [1.68, 12.55, 20.19], [-3.99, 7.66, 20.19], [-1.17, 3.6, 20.69], [4.5, 8.51, 20.7], [0.03, 14.14, 21.71], [2.29, 10.11, 21.71], [2.84, 8.09, 21.89], [-2.84, 4.04, 21.87], [-2.3, 6.06, 22.06], [-0.04, 2.01, 22.16], [1.12, 12.46, 23.02], [-4.57, 7.74, 23.0], [-1.67, 3.64, 23.62], [3.98, 8.55, 23.62], [-2.8, 6.04, 24.5], [0.49, 10.11, 24.53], [0.06, 8.02, 24.7], [0.05, 12.17, 24.77], [-0.45, 6.05, 24.71], [2.77, 10.17, 24.9], [1.79, 12.44, 25.76], [-3.88, 7.75, 25.76], [1.53, 3.45, 44.41], [-1.31, 7.5, 44.63], [-1.99, 6.48, 44.62], [-0.62, 8.52, 44.62], [-1.31, 4.8, 43.04], [1.52, 6.14, 42.84], [0.98, 5.05, 42.83], [-3.6, 9.93, 42.84], [1.52, 3.44, 41.13], [-1.32, 7.48, 41.17], [-1.77, 6.34, 41.17], [-0.86, 8.63, 41.18], [-1.32, 4.79, 39.44], [1.52, 6.13, 39.44], [1.13, 4.97, 39.43], [-3.77, 9.99, 39.44], [1.52, 3.44, 37.69], [-1.32, 7.48, 37.69], [-1.7, 6.32, 37.69], [-0.93, 8.65, 37.69], [-1.32, 4.79, 35.95], [1.52, 6.13, 35.95], [1.13, 4.97, 35.95], [-3.77, 9.99, 35.95], [1.52, 3.44, 34.2], [-1.32, 7.48, 34.2], [-1.7, 6.32, 34.2], [-0.93, 8.65, 34.21], [-1.32, 4.79, 32.46], [1.52, 6.13, 32.46], [1.13, 4.97, 32.46], [-3.77, 9.99, 32.46], [1.55, 3.42, 30.8], [-1.34, 7.48, 30.69], [-1.77, 6.34, 30.76], [-0.9, 8.64, 30.62], [-1.41, 4.73, 28.96], [1.52, 6.17, 29.11], [1.01, 5.07, 29.18], [-3.63, 9.97, 28.83], [1.19, 8.66, 27.53], [-1.47, 7.37, 27.17], [-1.95, 6.31, 27.48], [-1.0, 8.47, 26.79], [-4.14, 6.15, 44.41], [-1.31, 2.11, 44.63], [3.68, 9.17, 44.62], [-0.62, 3.13, 44.62], [4.36, 7.49, 43.04], [-4.15, 8.84, 42.84], [-4.7, 7.74, 42.83], [2.07, 12.63, 42.84], [-4.15, 6.14, 41.13], [-1.32, 2.1, 41.17], [3.9, 9.03, 41.17], [-0.86, 3.24, 41.18], [4.35, 7.48, 39.44], [-4.15, 8.83, 39.44], [-4.54, 7.66, 39.43], [1.9, 12.69, 39.44], [-4.16, 6.13, 37.69], [-1.32, 2.09, 37.69], [3.97, 9.01, 37.69], [-0.93, 3.26, 37.69], [4.35, 7.48, 35.95], [-4.15, 8.83, 35.95], [-4.54, 7.66, 35.95], [1.9, 12.69, 35.95], [-4.16, 6.13, 34.2], [-1.32, 2.09, 34.2], [3.97, 9.01, 34.2], [-0.93, 3.26, 34.21], [4.35, 7.48, 32.46], [-4.15, 8.83, 32.46], [-4.54, 7.66, 32.46], [1.9, 12.69, 32.46], [-4.17, 6.14, 30.75], [-1.3, 2.08, 30.65], [3.93, 9.02, 30.66], [-0.85, 3.23, 30.64], [4.37, 7.52, 28.9], [-4.13, 8.84, 28.91], [-4.6, 7.73, 29.05], [1.91, 12.6, 29.07], [1.41, 3.6, 27.6], [-0.97, 2.04, 26.99], [4.51, 8.92, 26.89], [-0.84, 3.27, 26.96], [1.53, 8.84, 44.41], [-1.31, 12.89, 44.63], [-1.99, 11.86, 44.62], [-0.62, 13.91, 44.62], [-1.31, 10.18, 43.04], [1.52, 11.53, 42.84], [0.98, 10.44, 42.83], [2.07, 7.24, 42.84], [1.52, 8.83, 41.13], [-1.32, 12.87, 41.17], [-1.77, 11.73, 41.17], [-0.86, 14.02, 41.18], [-1.32, 10.18, 39.44], [1.52, 11.52, 39.44], [1.13, 10.36, 39.43], [1.9, 7.3, 39.44], [1.52, 8.83, 37.69], [-1.32, 12.87, 37.69], [-1.7, 11.7, 37.69], [-0.93, 14.03, 37.69], [-1.32, 10.18, 35.95], [1.52, 11.52, 35.95], [1.13, 10.36, 35.95], [1.9, 7.3, 35.95], [1.52, 8.83, 34.2], [-1.32, 12.87, 34.2], [-1.7, 11.7, 34.2], [-0.93, 14.03, 34.21], [-1.32, 10.18, 32.46], [1.52, 11.52, 32.46], [1.13, 10.36, 32.46], [1.9, 7.3, 32.46], [1.51, 8.84, 30.8], [-1.32, 12.87, 30.71], [-1.76, 11.72, 30.64], [-0.89, 14.02, 30.77], [-1.31, 10.2, 28.89], [1.5, 11.46, 28.99], [1.07, 10.3, 28.97], [2.02, 7.29, 29.08], [1.37, 14.16, 27.32], [-1.14, 12.65, 27.26], [-1.27, 11.49, 26.87], [-0.95, 13.81, 27.59]], "relaxed_positions_A": [[-1.95, 12.01, 6.57], [-1.95, 8.2, 6.58], [2.95, 6.07, 7.29], [0.51, 2.02, 7.21], [5.5, 8.18, 7.51], [-0.17, 3.95, 7.51], [-0.4, 14.15, 7.59], [-2.87, 10.11, 7.6], [1.64, 4.44, 8.61], [1.64, 7.68, 8.61], [-1.12, 11.72, 9.22], [-1.11, 8.48, 9.23], [0.1, 6.06, 10.05], [-3.4, 10.1, 10.13], [-2.86, 8.09, 10.31], [2.81, 4.03, 10.32], [3.38, 6.06, 10.45], [-0.05, 10.1, 10.63], [1.16, 4.47, 11.51], [1.16, 7.66, 11.51], [-1.68, 11.7, 12.04], [-1.68, 8.51, 12.04], [2.77, 6.06, 12.97], [0.56, 2.02, 13.04], [0.0, 0.0, 13.22], [0.0, 4.04, 13.22], [-0.56, 14.14, 13.41], [-2.77, 10.1, 13.48], [1.68, 4.47, 14.41], [1.68, 7.66, 14.41], [-1.16, 11.7, 14.94], [-1.16, 8.51, 14.94], [0.06, 6.06, 15.86], [-3.4, 10.1, 15.93], [-2.84, 8.08, 16.12], [2.84, 4.04, 16.12], [3.4, 6.06, 16.31], [-0.06, 10.1, 16.37], [1.16, 4.47, 17.3], [1.16, 7.66, 17.3], [-1.68, 11.7, 17.83], [-1.68, 8.51, 17.83], [2.77, 6.06, 18.76], [0.56, 2.02, 18.82], [0.0, 0.0, 19.01], [0.0, 4.04, 19.01], [-0.56, 14.14, 19.2], [-2.77, 10.1, 19.26], [1.68, 4.47, 20.19], [1.68, 7.66, 20.19], [-1.16, 11.72, 20.72], [-1.16, 8.5, 20.72], [0.06, 6.06, 21.64], [-3.37, 10.1, 21.7], [-2.85, 8.09, 21.89], [-2.84, 12.11, 21.91], [3.36, 6.06, 22.1], [-0.08, 10.12, 22.15], [1.11, 4.4, 23.0], [1.12, 7.73, 23.01], [-1.7, 11.67, 23.65], [-1.7, 8.47, 23.65], [2.84, 6.09, 24.53], [0.56, 2.02, 24.57], [-5.6, 8.06, 24.79], [0.09, 4.08, 24.73], [-0.54, 14.16, 24.74], [-2.77, 10.03, 25.09], [1.88, 4.27, 25.68], [1.89, 7.94, 25.69], [-1.95, 3.93, 6.57], [3.72, 8.2, 6.58], [-2.72, 6.07, 7.29], [0.51, 10.11, 7.21], [-0.17, 8.18, 7.51], [-0.17, 12.03, 7.51], [-0.4, 6.06, 7.59], [2.81, 10.11, 7.6], [1.64, 12.53, 8.61], [-4.04, 7.68, 8.61], [-1.12, 3.64, 9.22], [4.56, 8.48, 9.23], [0.1, 14.15, 10.05], [2.28, 10.1, 10.13], [2.81, 8.09, 10.31], [2.81, 12.12, 10.32], [-2.3, 6.06, 10.45], [-0.05, 2.02, 10.63], [1.16, 12.55, 11.51], [-4.52, 7.66, 11.51], [-1.68, 3.61, 12.04], [3.99, 8.51, 12.04], [-2.9, 6.06, 12.97], [0.56, 10.1, 13.04], [0.0, 8.08, 13.22], [0.0, 12.12, 13.22], [-0.56, 6.06, 13.41], [2.9, 10.1, 13.48], [1.68, 12.55, 14.41], [-3.99, 7.66, 14.41], [-1.16, 3.61, 14.94], [4.52, 8.51, 14.94], [0.06, 14.14, 15.86], [2.27, 10.1, 15.93], [2.84, 8.08, 16.12], [-2.84, 4.04, 16.12], [-2.27, 6.06, 16.31], [-0.06, 2.02, 16.37], [1.16, 12.55, 17.3], [-4.52, 7.66, 17.3], [-1.68, 3.61, 17.83], [3.99, 8.51, 17.83], [-2.9, 6.06, 18.76], [0.56, 10.1, 18.82], [0.0, 8.08, 19.01], [0.0, 12.12, 19.01], [-0.56, 6.06, 19.2], [2.9, 10.1, 19.26], [1.68, 12.55, 20.19], [-3.99, 7.66, 20.19], [-1.17, 3.61, 20.71], [4.51, 8.5, 20.72], [0.04, 14.15, 21.68], [2.29, 10.11, 21.77], [2.84, 8.09, 21.89], [-2.83, 4.05, 21.87], [-2.31, 6.06, 22.05], [-0.04, 2.01, 22.16], [1.13, 12.47, 23.05], [-4.56, 7.73, 23.03], [-1.68, 3.66, 23.64], [3.99, 8.54, 23.63], [-2.81, 6.05, 24.49], [0.45, 10.11, 24.59], [0.06, 8.02, 24.71], [0.06, 12.18, 24.78], [-0.47, 6.05, 24.77], [2.77, 10.17, 24.9], [1.78, 12.45, 25.8], [-3.89, 7.76, 25.79], [1.53, 3.43, 44.43], [-1.3, 7.47, 44.65], [-1.99, 6.45, 44.64], [-0.62, 8.49, 44.64], [-1.31, 4.77, 43.06], [1.53, 6.12, 42.86], [0.98, 5.02, 42.85], [-3.6, 9.91, 42.86], [1.52, 3.42, 41.15], [-1.31, 7.46, 41.19], [-1.76, 6.31, 41.19], [-0.86, 8.6, 41.2], [-1.31, 4.76, 39.46], [1.52, 6.11, 39.46], [1.14, 4.94, 39.45], [-3.76, 9.97, 39.46], [1.52, 3.41, 37.71], [-1.31, 7.46, 37.71], [-1.7, 6.29, 37.71], [-0.93, 8.62, 37.71], [-1.31, 4.76, 35.97], [1.52, 6.11, 35.97], [1.14, 4.94, 35.97], [-3.76, 9.97, 35.97], [1.52, 3.41, 34.22], [-1.31, 7.46, 34.23], [-1.7, 6.29, 34.22], [-0.93, 8.62, 34.23], [-1.31, 4.76, 32.48], [1.52, 6.11, 32.48], [1.14, 4.94, 32.48], [-3.76, 9.97, 32.48], [1.56, 3.39, 30.8], [-1.34, 7.45, 30.73], [-1.77, 6.3, 30.8], [-0.91, 8.61, 30.66], [-1.38, 4.7, 28.93], [1.53, 6.14, 29.15], [1.03, 5.03, 29.2], [-3.66, 9.97, 28.91], [1.26, 8.67, 27.53], [-1.46, 7.39, 27.25], [-1.96, 6.34, 27.56], [-0.97, 8.48, 26.87], [-4.14, 6.12, 44.43], [-1.3, 2.08, 44.65], [3.68, 9.15, 44.64], [-0.62, 3.1, 44.64], [4.36, 7.46, 43.06], [-4.14, 8.81, 42.86], [-4.69, 7.72, 42.85], [2.08, 12.6, 42.86], [-4.15, 6.11, 41.15], [-1.31, 2.07, 41.19], [3.91, 9.01, 41.19], [-0.86, 3.21, 41.2], [4.36, 7.46, 39.46], [-4.15, 8.8, 39.46], [-4.53, 7.64, 39.45], [1.91, 12.66, 39.46], [-4.15, 6.11, 37.71], [-1.31, 2.07, 37.71], [3.98, 8.99, 37.71], [-0.93, 3.23, 37.71], [4.36, 7.46, 35.97], [-4.15, 8.8, 35.97], [-4.53, 7.64, 35.97], [1.91, 12.66, 35.97], [-4.15, 6.11, 34.22], [-1.31, 2.07, 34.23], [3.98, 8.99, 34.22], [-0.93, 3.23, 34.23], [4.36, 7.46, 32.48], [-4.15, 8.8, 32.48], [-4.53, 7.64, 32.48], [1.91, 12.66, 32.48], [-4.17, 6.11, 30.75], [-1.3, 2.06, 30.7], [3.93, 9.0, 30.7], [-0.86, 3.21, 30.69], [4.36, 7.52, 28.89], [-4.15, 8.83, 28.99], [-4.62, 7.72, 29.11], [1.94, 12.56, 29.13], [1.49, 3.58, 27.6], [-0.98, 2.06, 27.07], [4.45, 8.95, 26.95], [-0.8, 3.28, 27.04], [1.53, 8.82, 44.43], [-1.3, 12.86, 44.65], [-1.99, 11.84, 44.64], [-0.62, 13.88, 44.64], [-1.31, 10.16, 43.06], [1.53, 11.51, 42.86], [0.98, 10.41, 42.85], [2.08, 7.21, 42.86], [1.52, 8.81, 41.15], [-1.31, 12.85, 41.19], [-1.76, 11.7, 41.19], [-0.86, 13.99, 41.2], [-1.31, 10.15, 39.46], [1.52, 11.5, 39.46], [1.14, 10.33, 39.45], [1.91, 7.27, 39.46], [1.52, 8.8, 37.71], [-1.31, 12.85, 37.71], [-1.7, 11.68, 37.71], [-0.93, 14.01, 37.71], [-1.31, 10.15, 35.97], [1.52, 11.5, 35.97], [1.14, 10.33, 35.97], [1.91, 7.27, 35.97], [1.52, 8.8, 34.22], [-1.31, 12.85, 34.23], [-1.7, 11.68, 34.22], [-0.93, 14.01, 34.23], [-1.31, 10.15, 32.48], [1.52, 11.5, 32.48], [1.14, 10.33, 32.48], [1.91, 7.27, 32.48], [1.51, 8.82, 30.81], [-1.31, 12.83, 30.77], [-1.73, 11.67, 30.68], [-0.88, 13.98, 30.84], [-1.31, 10.12, 28.87], [1.52, 11.42, 29.04], [1.08, 10.26, 29.0], [2.01, 7.27, 29.11], [1.39, 14.16, 27.33], [-1.15, 12.65, 27.38], [-1.37, 11.49, 26.98], [-0.86, 13.78, 27.7]], "largest_force_eV_per_A": 0.073}, "run_times": ["structure search with the learned potential PET-MAD and D3 (272 atoms): 912 s on 16 vCPUs (AMD EPYC).", "r²SCAN+rVV10 potentials and edges of a bulk crystal in our DFT code, 2 runs (4 to 20 atoms): 4 to 11 s each on 16 vCPUs (AMD EPYC).", "HSE06 band edges of a bulk crystal in our DFT code (20 atoms): 10 s on 60 vCPUs (AMD EPYC).", "HSE06 band edges of a bulk crystal in our DFT code (4 atoms): 6 s on 16 vCPUs (AMD EPYC).", "r²SCAN+rVV10 relaxation of a slab in our DFT code, 3 runs (132 to 272 atoms): 97 to 1,458 s each on 16 vCPUs (AMD EPYC).", "r²SCAN+rVV10 single point of a slab in our DFT code, 3 runs (132 to 272 atoms): 47 to 213 s each on 16 vCPUs (AMD EPYC, Intel Xeon)."]}